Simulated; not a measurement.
{"formula": "Ra2RuF8", "space_group": "C2/m", "property": "altermagnetism and spin splitting", "method": {"name": "r²SCAN", "program": "dft", "known_error": "Its classing of a given order agreed with a second analysis for all 137 antiferromagnets in our tests, so it is as sure as the calculated order and structure."}, "notes": ["These values belong to the calculated collinear order, which may well not be the real one, and another order would have others.", "The values leave out spin–orbit coupling.", "The remaining notes are on the crystal's structure and ground state.", "Nearly all the compounds of Ra from which the hull is built are copies of like elements' compounds, so a missing competing phase is likelier than usual.", "The magnetic orders were compared without spin–orbit coupling, which is strong on Ru, and can change which is lowest.", "r²SCAN can choose the wrong magnetic order, or give one to a crystal that really has none."], "caution": "The crystal's structure or ground state is in some doubt; see the notes after the results.", "structure": {"cell": {"a": 10.957, "b": 8.15, "c": 5.064, "beta": 109.93}, "sites": [["Ra", "4i", 0.3338, 0, 0.6398], ["Ru", "2a", 0, 0, 0], ["F", "4i", 0.1039, 0, 0.7739], ["F", "4i", 0.4103, 0, 0.1948], ["F", "8j", 0.1154, 0.1665, 0.2384]], "relaxed_in": "r²SCAN", "starting_structure": "a guess, made by putting other elements into another crystal's structure, with its cell estimated from like compounds, by learned potentials and a fit to DFT's volumes"}, "values": {"is_altermagnet": false, "largest_spin_moment_within_a_sphere_μB": 1.14}, "ground_state": {"method": "r²SCAN", "program": "dft", "energy_above_hull_meV_per_atom": 47, "magnetic_order": "antiferromagnetic", "kind_of_order_is_decided_in_this_method": false}, "notes_on_the_results": {"notes": ["In the calculated order, spins are opposed in all of the Ru–Ru pairs at 5.06 Å and in half at 6.83 Å. The real crystal's pattern can be another.", "It isn't an altermagnet, since a translation takes one spin's atoms to the other's, which makes the two spins' bands the same at every k-point. None of the orders that were searched is one.", "The remaining notes are on the crystal's structure and ground state.", "The magnetic order is undecided, since the lowest states are too close to rank with confidence.", "The gap depends on the order: in r²SCAN and on the same k-points, another state, with a net moment of 2.0 μB per formula unit, has a gap that is 0.06 eV narrower.", "Without a U, the gap in r²SCAN of a compound with moments on an open d shell can be several times too narrow."]}}